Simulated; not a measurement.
{"series": "Defects on a site of Zn in zinc-blende ZnTe, at the charge +2", "what_changes": "the guest", "about": "These values are gathered from the members' own records, and the series may have further members that aren't given here. A pair of members is compared in the methods that have both. The methods disagree on it if two put it in opposite orders, each by more than any stated margin, and it's otherwise too close to tell if one is within that margin. Signs are counted likewise. A percentage is null where the mean size is within the margin. Agreement between methods doesn't show that they're right.", "quantities": [{"quantity": "the relaxation volume with the Fermi level tied to the conduction band's edge, in Å³", "methods_and_checks": ["Plane-wave PAW DFT, from supercells' stresses, with each method on its own lattice. Against measurements, and as a share of their mean size, HSE06 missed the volumes of 12 dopants in Si, Ge, GaAs and diamond by 20% on average, the pressure shifts of 16 levels in Si, Ge, GaAs and InP by 19%, and the traceless dipoles of 6 defects in Si and diamond by 26%, with every clear sign right. Most of those levels' shifts are largely the band's own. No other host was checked, and so no oxide or nitride."], "members": [{"member": "Ge on a site of Zn", "HSE06": 49.9, "DD-r²SCAN": 48.6, "r²SCAN": 47.9}, {"member": "Sb on a site of Zn", "HSE06": 66.1, "DD-r²SCAN": 65.1, "r²SCAN": 64.3}, {"member": "Sn on a site of Zn", "HSE06": 60.5, "DD-r²SCAN": 59.4, "r²SCAN": 58.8}], "agreement": {"margin": 0.7, "all methods": {"on_each_member's_sign": {"agree": 3, "disagree": 0}, "on_each_pair's_order": {"agree": 3, "disagree": 0}}, "DD-r²SCAN against HSE06": {"on_each_member's_sign": {"agree": 3, "disagree": 0}, "on_each_pair's_order": {"agree": 3, "disagree": 0}, "mean_difference": -1.13, "mean_absolute_difference_as_percent_of_the_mean_size": 1.9, "mean_absolute_difference_in_changes_between_members_as_percent_of_their_mean_size": 1.9}, "r²SCAN against HSE06": {"on_each_member's_sign": {"agree": 3, "disagree": 0}, "on_each_pair's_order": {"agree": 3, "disagree": 0}, "mean_difference": -1.83, "mean_absolute_difference_as_percent_of_the_mean_size": 3.1, "mean_absolute_difference_in_changes_between_members_as_percent_of_their_mean_size": 1.9}}}]}